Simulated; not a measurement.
{"series": "Ordered monolayers: R = octyl; bare monoclinic ZrO₂(001); 3.73 molecules per nm²", "what_changes": "the head", "about": "These values are gathered from the members' own records, and the series may have further members that aren't given here. A pair of members is compared in the methods that have both. The methods disagree on it if two put it in opposite orders, each by more than any stated margin, and it's otherwise too close to tell if one is within that margin. Signs are counted likewise. A percentage is null where the mean size is within the margin. Agreement between methods doesn't show that they're right.", "quantities": [{"quantity": "the energy of the equation, per molecule, in eV", "methods_and_checks": ["Plane-wave PAW DFT in VASP 6.6.1, at 0 K with no vibrations. rev-vdW-DF2 relaxed the structures, and r²SCAN+rVV10, optB88-vdW and BEEF-vdW are single points on those. These calculations missed our marks against measured monolayers, as their changes of work function are off by 69 to 87%, mostly too negative, and their energies are unchecked. A second, harder search of 55 random layers found a packing over 0.1 eV lower for 3 of them, by up to 0.3 eV (16%). It moved their changes of work function, which depend strongly on the packing, by about 0.14 eV (12%) on average, and by up to 1.6 eV."], "members": [{"member": "R–COOH → RCOO* + H*", "note": "One of the face's O has moved by 0.8 Å under the layer, and the values include that change of the face.", "rev-vdW-DF2": -2.78, "r²SCAN+rVV10": -3.02, "optB88-vdW": -3.2, "BEEF-vdW": -2.13}, {"member": "R–NH₂ → RNH₂*", "rev-vdW-DF2": -1.97, "r²SCAN+rVV10": -2.07, "optB88-vdW": -2.35, "BEEF-vdW": -1.56}, {"member": "R–OH → RO* + H*", "rev-vdW-DF2": -2.48, "r²SCAN+rVV10": -2.68, "optB88-vdW": -2.83, "BEEF-vdW": -1.87}, {"member": "R–PO(OH)₂ → RPO₃H* + H*", "rev-vdW-DF2": -3.78, "r²SCAN+rVV10": -4.11, "optB88-vdW": -4.21, "BEEF-vdW": -2.86}, {"member": "R–SH → RS* + H*", "rev-vdW-DF2": -1.99, "r²SCAN+rVV10": -2.21, "optB88-vdW": -2.31, "BEEF-vdW": -1.34}, {"member": "R–SO₃H → RSO₃* + H*", "rev-vdW-DF2": -3.27, "r²SCAN+rVV10": -3.55, "optB88-vdW": -3.73, "BEEF-vdW": -2.58}], "agreement": {"margin": 0.1, "all methods": {"on_each_member's_sign": {"agree": 6, "disagree": 0}, "on_each_pair's_order": {"agree": 14, "disagree": 1}}, "r²SCAN+rVV10 against rev-vdW-DF2": {"on_each_member's_sign": {"agree": 6, "disagree": 0}, "on_each_pair's_order": {"agree": 14, "disagree": 0, "too_close_to_tell": 1}, "mean_difference": -0.228, "mean_absolute_difference_as_percent_of_the_mean_size": 8.4, "mean_absolute_difference_in_changes_between_members_as_percent_of_their_mean_size": 10.7}, "optB88-vdW against rev-vdW-DF2": {"on_each_member's_sign": {"agree": 6, "disagree": 0}, "on_each_pair's_order": {"agree": 14, "disagree": 0, "too_close_to_tell": 1}, "mean_difference": -0.393, "mean_absolute_difference_as_percent_of_the_mean_size": 14.5, "mean_absolute_difference_in_changes_between_members_as_percent_of_their_mean_size": 7.4}, "BEEF-vdW against rev-vdW-DF2": {"on_each_member's_sign": {"agree": 6, "disagree": 0}, "on_each_pair's_order": {"agree": 14, "disagree": 0, "too_close_to_tell": 1}, "mean_difference": 0.655, "mean_absolute_difference_as_percent_of_the_mean_size": 24.2, "mean_absolute_difference_in_changes_between_members_as_percent_of_their_mean_size": 21.2}}}, {"quantity": "the change of work function, in eV", "methods_and_checks": ["Plane-wave PAW DFT in VASP 6.6.1, at 0 K with no vibrations. rev-vdW-DF2 relaxed the structures, and r²SCAN+rVV10, optB88-vdW and BEEF-vdW are single points on those. These calculations missed our marks against measured monolayers, as their changes of work function are off by 69 to 87%, mostly too negative, and their energies are unchecked. A second, harder search of 55 random layers found a packing over 0.1 eV lower for 3 of them, by up to 0.3 eV (16%). It moved their changes of work function, which depend strongly on the packing, by about 0.14 eV (12%) on average, and by up to 1.6 eV."], "members": [{"member": "R–COOH → RCOO* + H*", "note": "One of the face's O has moved by 0.8 Å under the layer, and the values include that change of the face.", "rev-vdW-DF2": -2.0, "r²SCAN+rVV10": -2.06, "optB88-vdW": -2.01, "BEEF-vdW": -1.95}, {"member": "R–NH₂ → RNH₂*", "rev-vdW-DF2": -2.67, "r²SCAN+rVV10": -2.72, "optB88-vdW": -2.68, "BEEF-vdW": -2.68}, {"member": "R–OH → RO* + H*", "rev-vdW-DF2": -1.51, "r²SCAN+rVV10": -1.5, "optB88-vdW": -1.51, "BEEF-vdW": -1.46}, {"member": "R–PO(OH)₂ → RPO₃H* + H*", "rev-vdW-DF2": -1.48, "r²SCAN+rVV10": -1.51, "optB88-vdW": -1.49, "BEEF-vdW": -1.43}, {"member": "R–SH → RS* + H*", "rev-vdW-DF2": -1.41, "r²SCAN+rVV10": -1.39, "optB88-vdW": -1.41, "BEEF-vdW": -1.34}, {"member": "R–SO₃H → RSO₃* + H*", "rev-vdW-DF2": -1.31, "r²SCAN+rVV10": -1.33, "optB88-vdW": -1.32, "BEEF-vdW": -1.24}], "agreement": {"margin": 0.3, "all methods": {"on_each_member's_sign": {"agree": 6, "disagree": 0}, "on_each_pair's_order": {"agree": 9, "disagree": 0, "too_close_to_tell": 6}}, "r²SCAN+rVV10 against rev-vdW-DF2": {"on_each_member's_sign": {"agree": 6, "disagree": 0}, "on_each_pair's_order": {"agree": 9, "disagree": 0, "too_close_to_tell": 6}, "mean_difference": -0.0217, "mean_absolute_difference_as_percent_of_the_mean_size": 1.8, "mean_absolute_difference_in_changes_between_members_as_percent_of_their_mean_size": 6.9}, "optB88-vdW against rev-vdW-DF2": {"on_each_member's_sign": {"agree": 6, "disagree": 0}, "on_each_pair's_order": {"agree": 9, "disagree": 0, "too_close_to_tell": 6}, "mean_difference": -0.00667, "mean_absolute_difference_as_percent_of_the_mean_size": 0.4, "mean_absolute_difference_in_changes_between_members_as_percent_of_their_mean_size": 0.9}, "BEEF-vdW against rev-vdW-DF2": {"on_each_member's_sign": {"agree": 6, "disagree": 0}, "on_each_pair's_order": {"agree": 9, "disagree": 0, "too_close_to_tell": 6}, "mean_difference": 0.0467, "mean_absolute_difference_as_percent_of_the_mean_size": 2.9, "mean_absolute_difference_in_changes_between_members_as_percent_of_their_mean_size": 5.3}}}]}